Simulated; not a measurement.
{"material": "R-3 MnTiO₃(0001) on P6₃/mmc BaAgP(0001)", "family": "junctions of semiconductors and insulators", "design": {"substrate": "BaAgP", "film": "MnTiO3", "fit": 1}, "method": "One abrupt interface between two stoichiometric slabs in vacuum, at 0 K, with the film strained to the substrate. Indices are on the axes of each space group's standard setting. Each crystal was relaxed beforehand in r²SCAN+rVV10 in VASP. The learned potential PET-MAD ranked its faces and endings, and with D3 chose the arrangement, and but for magnetic metals and some other magnets set the film's thinning and inner displacements and each slab's far face, which DFT holds as they are. r²SCAN+rVV10 in our DFT code (PAW, 480 eV, dipole correction) relaxed up to 6 Å on each side of the interface, and the same atoms of each slab alone, for up to three pairs of endings. The values are those of the pair with the highest work of separation less the cost of its two cuts, which is the potential's less what the bare slabs gain in DFT. Band edges are those of the unstrained bulk crystals in HSE06, plus any spin–orbit shift from r²SCAN in VASP, lined up by the atoms' potentials in each slab's middle, and followed to the interface along any field there.", "check_against_measurements": {"summary": "The valence offsets were compared with published measurements on 103 pairs, whatever face was measured, and the conduction offsets on 40, many of them derived from measured gaps. They were 0.91 and 0.93 eV off (root mean square). Half of the valence offsets were within 0.38 eV, but 19 missed by over 1 eV, and the worst by 3.9 eV. Sorted afterwards, those with a face that is said to be made neutral by a partly filled plane, or with a warning of a field, did no better than predicting no change, and those with a gap of over 6 eV were about 1.2 eV off. The work and the dipole are unchecked. About a fifth of the library was added after this comparison: most of its magnets, ordered alloys and semimetals, every crystal of over 24 atoms, and those with Pr, Nd or a noble gas.", "properties": {"valence offset": {"bar": "missed, with a mean error in a change of 0.92 eV, against a bar of 0.35 and 1.76 for predicting no change", "least_change_taken_as_resolved": "0.95 eV"}, "conduction offset": {"bar": "missed, with a mean error in a change of 0.70 eV, against a bar of 0.35 and 1.42 for predicting no change", "least_change_taken_as_resolved": "0.95 eV"}}}, "known_limit": "Our DFT code often warns that a k-mesh, which is shifted off Γ, lacks the crystal's symmetry. For 107 bulk crystals with that warning, the HSE06 gaps were within 0.1 eV of VASP's. Its effect on the slabs is untested.", "warnings": ["HSE06 can miss a magnet's gap by over 1 eV. It makes those of iron(III)'s and chromium(III)'s oxides too wide, and those of manganese(II)'s compounds too narrow.", "Nothing tests how far the two crystals would react in time, or whether this interface could be grown. Other faces, endings or oxygen contents can give very different values."], "caution": "Some of these results are doubtful; see the notes after them.", "substrate": {"formula": "BaAgP", "space_group": "P6_3/mmc", "lattice_lengths_A": [4.484, 4.484, 8.865], "face": "(0001)", "cells_in_the_ending": 2, "outer_planes_before_relaxing": "Ba, Ag₂P₂ at 2.2 Å", "on_the_relaxed_bare_face": "each element's outermost atom lies at a depth of 0.0 Å for Ba, 1.6 Å for Ag and 1.7 Å for P", "hse06_gap_eV": 0.73, "r2scan_rvv10_gap_without_spin_orbit_coupling_eV": 0.39, "spin_orbit_coupling_included": true, "bare_ionisation_energy_eV": 1.64, "bare_electron_affinity_eV": 0.91}, "film": {"formula": "MnTiO3", "space_group": "R-3", "lattice_lengths_A": [5.113, 5.113, 14.144], "face": "(0001)", "cells_in_the_ending": 1, "outer_planes_before_relaxing": "Mn, O₃ at 0.9 Å, Ti at 1.7 Å, Ti at 2.3 Å", "on_the_relaxed_bare_face": "each element's outermost atom lies at a depth of 0.0 Å for Mn, 0.3 Å for O and 1.1 Å for Ti", "space_group_note": "The group is that without the spins. The cell was relaxed in a magnetic order of lower symmetry.", "note": "The lattice lengths are the unstrained crystal's, and the bare levels the strained film's.", "hse06_gap_eV": 3.36, "r2scan_rvv10_gap_without_spin_orbit_coupling_eV": 1.86, "spin_orbit_coupling_included": false, "bare_ionisation_energy_eV": 5.52, "bare_electron_affinity_eV": 2.17}, "fit": "3 cells of MnTiO₃(0001) on 4 of BaAgP(0001), with [1-100] along [1-210], in 69.6 Å² and 180 atoms; the film is strained by +1.3% and +1.3% in the plane and −0.8% along its normal", "values": {"valence_offset_eV": -2.73, "conduction_offset_eV": -0.1, "work_of_separation_J_per_m2": 1.09, "shortest_distance_across_A": 2.53, "interface_dipole_eV": 1.16, "alignment": "between types I and II, as the two conduction edges are nearly level"}, "standard_errors": {"valence_offset_eV": 0.2, "conduction_offset_eV": 0.2, "interface_dipole_eV": 0.2}, "definitions": {"valence_offset_eV": "The film's valence edge less the substrate's.", "conduction_offset_eV": "The film's conduction edge less the substrate's.", "work_of_separation_J_per_m2": "The energy to part the interface into two relaxed slabs, with the film still strained.", "shortest_distance_across_A": "The shortest distance between an atom of the substrate and one of the film.", "interface_dipole_eV": "How far joining raises the film's levels against the substrate's, from where a common vacuum level puts them.", "standard_errors": "Rough allowances for tied endings, a field in a slab, charge in r²SCAN's bands or a semimetal's gap on the k-mesh. They aren't statistical, and leave out the method's own error."}, "search": ["the learned potential PET-MAD, with D3's dispersion, relaxed 32 placings, and has a work of separation of 1.21 J/m² for this one", "BaAgP(0001) is made neutral by a partly filled outer plane, and ends, before relaxing and in 2 cells of its face, in Ba, Ag₂P₂ at 2.2 Å", "MnTiO₃ ends, before relaxing and in one cell of its face, in Mn, O₃ at 0.9 Å, Ti at 1.7 Å, Ti at 2.3 Å", "the potential has no spin, and was given Mg in place of Mn"], "other_endings": [], "bonding": "shortest distance across 2.53 Å (Mn–P, the film's atom first); contacts within 1.17 times their covalent radii and 0.7 Å of both atoms' shortest: Mn–P 1.4 per nm² at 2.53 Å, O–Ba 8.6 per nm² at 2.60–3.18 Å, Mn–Ba 1.4 per nm² at 3.33 Å", "magnetism": ["bulk MnTiO₃ is antiferromagnetic, with 4.4 µB on Mn, which came lowest from 8 collinear starts in VASP's r²SCAN before it was relaxed, though another nearly ties with it; longer and non-collinear orders weren't tried, and the real crystal's may differ", "in our DFT code's spheres, which differ from VASP's, its magnetic atoms nearest the interface have 3.9 to 4.0 µB on Mn, against 3.8 µB on Mn at the bare face; inside the slab they have 4.0 µB on Mn", "MnTiO₃'s cells are counted as magnetic ones, and its slab's moments needn't cancel", "with spins started as in the bulk, the joined cell has 0.0 µB, and its parts 0.0"], "moments_of_the_structures_atoms_bohr_magnetons": [-0.0, 0.0, 0.0, 0.0, 0.0, -0.0, -0.0, 0.0, 0.0, 0.0, 0.0, -0.0, -0.0, -0.0, -0.0, -0.0, -0.0, -0.0, -0.0, 0.0, 0.0, 0.0, 0.0, -0.0, -0.0, -0.01, 0.0, -0.0, 0.0, -0.0, -0.0, 0.0, 0.0, 0.0, 0.0, -0.0, -0.0, 0.0, 0.0, 0.0, 0.0, -0.0, -0.0, -0.0, -0.0, -0.0, -0.0, -0.0, -0.0, 0.0, 0.0, 0.0, 0.0, -0.0, -0.0, -0.0, -0.0, -0.0, -0.01, -0.0, 3.76, 0.03, 0.03, 0.03, 0.05, 0.01, 0.02, 0.02, 0.02, -3.97, 4.03, 0.0, 0.0, 0.0, -0.04, 0.02, -0.0, -0.0, -0.0, -4.04, 4.04, 0.0, 0.0, 0.0, -0.01, 0.02, -0.0, -0.01, 0.0, -4.04, 4.05, -0.0, -0.0, -0.03, 0.0, -0.03, -0.04, -0.02, -0.03, -3.88, 3.76, 0.03, 0.03, 0.03, 0.05, 0.01, 0.02, 0.02, 0.02, -3.97, 4.03, 0.0, 0.0, 0.0, -0.04, 0.02, -0.0, -0.0, -0.0, -4.04, 4.04, 0.0, 0.0, 0.0, -0.02, 0.02, -0.01, 0.0, -0.0, -4.04, 4.02, -0.04, -0.0, -0.0, 0.0, -0.03, -0.02, -0.03, -0.04, -3.92, 3.76, 0.03, 0.03, 0.03, 0.05, 0.01, 0.02, 0.02, 0.02, -3.97, 4.03, 0.0, 0.0, 0.0, -0.04, 0.02, -0.0, -0.0, -0.0, -4.04, 4.04, 0.0, 0.0, 0.0, -0.02, 0.02, 0.0, -0.0, -0.01, -4.02, 4.09, -0.0, -0.04, -0.0, 0.0, -0.02, -0.03, -0.05, -0.02, -4.01], "structure": {"cell_A": [[4.484, 7.766, 0.0], [-8.967, 0.0, 0.0], [0.0, 0.0, 53.76]], "symbols": "Ba Ag P Ag P Ba Ba Ag P Ag P Ba Ba Ag P Ag P Ba Ba Ag P Ag P Ba Ba Ag P Ag P Ba Ba Ag P Ag P Ba Ba Ag P Ag P Ba Ba Ag P Ag P Ba Ba Ag P Ag P Ba Ba Ag P Ag P Ba Mn O O O Ti Ti O O O Mn Mn O O O Ti Ti O O O Mn Mn O O O Ti Ti O O O Mn Mn O O O Ti Ti O O O Mn Mn O O O Ti Ti O O O Mn Mn O O O Ti Ti O O O Mn Mn O O O Ti Ti O O O Mn Mn O O O Ti Ti O O O Mn Mn O O O Ti Ti O O O Mn Mn O O O Ti Ti O O O Mn Mn O O O Ti Ti O O O Mn Mn O O O Ti Ti O O O Mn", "substrate_atoms": 60, "positions_from_the_learned_potential_A": [[-4.49, 0.08, 7.01], [-2.24, 1.42, 8.91], [-2.24, 6.47, 8.7], [-4.49, 5.01, 8.65], [-4.48, 2.54, 9.05], [-0.0, 7.72, 11.07], [-2.24, 3.93, 11.04], [-2.24, 6.47, 13.28], [-2.24, 1.29, 13.28], [-4.48, 2.59, 13.28], [-4.48, 5.18, 13.28], [-4.48, -0.0, 15.49], [-2.24, 3.88, 15.49], [-2.24, 1.29, 17.71], [-2.24, 6.47, 17.71], [-4.48, 5.18, 17.71], [-4.48, 2.59, 17.71], [-4.48, -0.0, 19.92], [-2.24, 3.88, 19.92], [-2.24, 6.47, 22.14], [-2.24, 1.29, 22.14], [-4.48, 2.59, 22.14], [-4.48, 5.18, 22.14], [-4.47, 0.09, 24.43], [-2.26, 3.85, 24.4], [-2.19, 1.16, 26.81], [-2.28, 6.46, 26.35], [-4.5, 5.31, 26.66], [-4.43, 2.49, 27.12], [-2.01, 4.12, 28.49], [-0.0, 0.08, 7.01], [-6.72, 1.42, 8.91], [2.24, 6.47, 8.7], [-0.0, 5.01, 8.65], [-0.0, 2.54, 9.05], [-4.49, 7.72, 11.07], [2.24, 3.93, 11.04], [2.24, 6.47, 13.28], [-6.73, 1.29, 13.28], [0.0, 2.59, 13.28], [0.0, 5.18, 13.28], [0.0, 0.0, 15.49], [2.24, 3.88, 15.49], [-6.73, 1.29, 17.71], [2.24, 6.47, 17.71], [0.0, 5.18, 17.71], [0.0, 2.59, 17.71], [0.0, 0.0, 19.92], [2.24, 3.88, 19.92], [2.24, 6.47, 22.14], [-6.73, 1.29, 22.14], [0.0, 2.59, 22.14], [0.0, 5.18, 22.14], [-0.01, 0.03, 24.39], [-6.72, 3.85, 24.37], [-6.73, 1.15, 26.77], [2.26, 6.44, 26.29], [0.01, 5.34, 26.39], [-0.01, 2.59, 26.37], [2.04, 3.89, 28.46], [-4.14, 7.17, 46.75], [0.31, 1.3, 46.54], [-2.47, 1.07, 46.55], [-1.28, 3.59, 46.55], [-7.13, 1.99, 45.77], [-1.15, 1.99, 45.24], [0.41, 2.72, 44.4], [-5.77, 2.87, 44.4], [-7.05, 0.37, 44.4], [-4.14, 7.17, 43.47], [-7.13, 1.99, 42.89], [-2.73, 1.28, 42.0], [-0.97, 3.71, 42.01], [0.25, 0.97, 42.0], [-1.15, 1.99, 41.2], [-4.14, 7.16, 40.64], [-2.56, 2.69, 39.83], [0.17, 2.85, 39.83], [-1.06, 0.41, 39.83], [-7.13, 1.99, 38.94], [-1.15, 1.99, 38.22], [-5.72, 1.28, 37.33], [0.52, 1.12, 37.33], [1.75, 3.56, 37.33], [-4.14, 7.16, 36.52], [-7.13, 1.99, 35.96], [-5.55, 2.69, 35.15], [-7.3, 0.26, 35.15], [0.44, 3.0, 35.16], [-1.14, 1.97, 34.31], [-4.15, 7.17, 33.67], [0.29, 1.29, 32.73], [-2.45, 1.07, 32.76], [-1.15, 3.67, 32.67], [-7.13, 1.96, 31.88], [-1.15, 1.94, 31.37], [0.32, 2.76, 30.54], [-5.75, 2.9, 30.63], [-7.04, 0.36, 30.57], [0.35, 4.6, 31.31], [0.35, 4.58, 46.75], [0.31, 6.48, 46.54], [-2.47, 6.25, 46.55], [-5.76, 1.0, 46.55], [1.84, 7.17, 45.77], [-1.15, 7.17, 45.24], [-4.08, 0.13, 44.4], [-1.29, 0.28, 44.4], [1.92, 5.55, 44.4], [0.35, 4.58, 43.47], [1.84, 7.17, 42.89], [-2.73, 6.46, 42.0], [-5.45, 1.12, 42.01], [0.25, 6.15, 42.0], [-1.15, 7.16, 41.2], [0.35, 4.57, 40.64], [-7.04, 0.1, 39.83], [-4.32, 0.26, 39.83], [-1.06, 5.59, 39.83], [1.84, 7.16, 38.94], [-1.15, 7.16, 38.22], [3.25, 6.46, 37.33], [0.52, 6.3, 37.33], [-2.74, 0.97, 37.33], [0.35, 4.57, 36.52], [1.84, 7.16, 35.96], [-1.06, 0.1, 35.15], [1.66, 5.44, 35.15], [-4.05, 0.41, 35.16], [-1.17, 7.17, 34.32], [0.35, 4.57, 33.85], [0.32, 6.29, 32.65], [-2.49, 6.27, 32.78], [-5.75, 0.97, 32.75], [1.87, 7.17, 31.85], [-1.16, 7.2, 31.37], [-4.12, 0.12, 30.63], [-1.26, 0.27, 30.58], [2.0, 5.48, 30.6], [-4.21, 1.9, 29.78], [-4.14, 1.99, 46.75], [-4.18, 3.89, 46.54], [2.02, 3.66, 46.55], [3.2, 6.18, 46.55], [-2.64, 4.58, 45.77], [-5.63, 4.58, 45.24], [-4.08, 5.31, 44.4], [-1.29, 5.46, 44.4], [-2.56, 2.96, 44.4], [-4.14, 1.99, 43.47], [-2.64, 4.58, 42.89], [1.76, 3.87, 42.0], [3.51, 6.3, 42.01], [-4.23, 3.56, 42.0], [-5.63, 4.57, 41.2], [-4.14, 1.99, 40.64], [1.93, 5.28, 39.83], [-4.32, 5.44, 39.83], [-5.54, 3.0, 39.83], [-2.64, 4.57, 38.94], [-5.63, 4.58, 38.22], [-1.23, 3.87, 37.33], [-3.96, 3.71, 37.33], [-2.74, 6.15, 37.33], [-4.14, 1.99, 36.52], [-2.64, 4.57, 35.96], [-1.06, 5.28, 35.15], [-2.82, 2.85, 35.15], [-4.05, 5.59, 35.16], [-5.62, 4.59, 34.35], [-4.13, 1.97, 33.66], [-4.2, 3.89, 32.79], [1.86, 3.72, 32.67], [3.24, 6.16, 32.76], [-2.65, 4.61, 31.95], [-5.55, 4.6, 31.46], [-4.07, 5.29, 30.55], [-1.31, 5.47, 30.62], [-2.61, 2.85, 30.64], [-4.13, 7.17, 29.88]], "relaxed_positions_A": [[-4.49, 0.08, 7.01], [-2.24, 1.42, 8.91], [-2.24, 6.47, 8.7], [-4.49, 5.01, 8.65], [-4.48, 2.54, 9.05], [-0.0, 7.72, 11.07], [-2.24, 3.93, 11.04], [-2.24, 6.47, 13.28], [-2.24, 1.29, 13.28], [-4.48, 2.59, 13.28], [-4.48, 5.18, 13.28], [-4.48, 0.0, 15.49], [-2.24, 3.88, 15.49], [-2.24, 1.29, 17.71], [-2.24, 6.47, 17.71], [-4.48, 5.18, 17.71], [-4.48, 2.59, 17.71], [-4.48, 0.0, 19.92], [-2.24, 3.88, 19.92], [-2.24, 6.47, 22.14], [-2.24, 1.29, 22.14], [-4.48, 2.59, 22.14], [-4.48, 5.18, 22.14], [-4.47, 0.09, 24.42], [-2.26, 3.84, 24.38], [-2.16, 1.13, 26.85], [-2.29, 6.46, 26.38], [-4.5, 5.36, 26.71], [-4.43, 2.46, 27.15], [-1.99, 4.11, 28.46], [-0.0, 0.08, 7.01], [-6.72, 1.42, 8.91], [2.24, 6.47, 8.7], [-0.0, 5.01, 8.65], [-0.0, 2.54, 9.05], [-4.49, 7.72, 11.07], [2.24, 3.93, 11.04], [2.24, 6.47, 13.28], [-6.73, 1.29, 13.28], [0.0, 2.59, 13.28], [0.0, 5.18, 13.28], [0.0, 0.0, 15.49], [2.24, 3.88, 15.49], [-6.73, 1.29, 17.71], [2.24, 6.47, 17.71], [0.0, 5.18, 17.71], [0.0, 2.59, 17.71], [0.0, 0.0, 19.92], [2.24, 3.88, 19.92], [2.24, 6.47, 22.14], [-6.73, 1.29, 22.14], [0.0, 2.59, 22.14], [0.0, 5.18, 22.14], [-0.01, 0.03, 24.38], [-6.72, 3.85, 24.35], [-6.77, 1.14, 26.79], [2.27, 6.43, 26.34], [0.01, 5.38, 26.4], [-0.01, 2.56, 26.42], [2.04, 3.91, 28.44], [-4.14, 7.16, 46.87], [0.31, 1.3, 46.66], [-2.47, 1.07, 46.66], [-1.28, 3.59, 46.66], [-7.13, 1.99, 45.89], [-1.15, 1.99, 45.36], [0.4, 2.72, 44.52], [-5.77, 2.86, 44.52], [-7.05, 0.37, 44.52], [-4.14, 7.16, 43.59], [-7.13, 1.98, 43.01], [-2.73, 1.28, 42.12], [-0.97, 3.7, 42.12], [0.25, 0.97, 42.12], [-1.15, 1.98, 41.32], [-4.14, 7.16, 40.75], [-2.56, 2.69, 39.95], [0.17, 2.85, 39.95], [-1.06, 0.41, 39.95], [-7.13, 1.98, 39.05], [-1.15, 1.98, 38.34], [-5.72, 1.28, 37.44], [0.52, 1.12, 37.44], [1.75, 3.56, 37.44], [-4.14, 7.16, 36.64], [-7.13, 1.98, 36.07], [-5.55, 2.69, 35.27], [-7.31, 0.26, 35.27], [0.44, 3.0, 35.27], [-1.15, 1.97, 34.37], [-4.15, 7.18, 33.64], [0.29, 1.32, 32.76], [-2.43, 1.05, 32.76], [-1.22, 3.64, 32.72], [-7.14, 1.95, 31.83], [-1.17, 1.93, 31.39], [0.34, 2.71, 30.55], [-5.75, 2.9, 30.63], [-7.05, 0.37, 30.56], [0.35, 4.62, 31.22], [0.35, 4.57, 46.87], [0.31, 6.48, 46.66], [-2.47, 6.25, 46.66], [-5.77, 1.0, 46.66], [1.84, 7.16, 45.89], [-1.15, 7.16, 45.36], [-4.08, 0.13, 44.52], [-1.29, 0.27, 44.52], [1.92, 5.55, 44.52], [0.34, 4.57, 43.59], [1.84, 7.16, 43.01], [-2.73, 6.45, 42.12], [-5.46, 1.12, 42.12], [0.25, 6.15, 42.12], [-1.15, 7.16, 41.32], [0.35, 4.57, 40.75], [-7.04, 0.1, 39.95], [-4.32, 0.26, 39.95], [-1.06, 5.58, 39.95], [1.84, 7.16, 39.05], [-1.15, 7.16, 38.34], [3.25, 6.45, 37.44], [0.52, 6.29, 37.44], [-2.74, 0.97, 37.44], [0.35, 4.57, 36.64], [1.84, 7.16, 36.07], [-1.06, 0.1, 35.27], [1.66, 5.44, 35.27], [-4.05, 0.41, 35.27], [-1.17, 7.16, 34.37], [0.36, 4.57, 33.82], [0.32, 6.37, 32.68], [-2.47, 6.26, 32.8], [-5.78, 0.97, 32.75], [1.88, 7.17, 31.8], [-1.17, 7.22, 31.38], [-4.12, 0.12, 30.61], [-1.25, 0.27, 30.57], [2.04, 5.52, 30.59], [-4.22, 1.87, 29.6], [-4.14, 1.99, 46.87], [-4.18, 3.89, 46.66], [2.02, 3.66, 46.66], [3.2, 6.18, 46.66], [-2.64, 4.57, 45.89], [-5.63, 4.57, 45.36], [-4.08, 5.31, 44.52], [-1.29, 5.45, 44.52], [-2.56, 2.96, 44.52], [-4.14, 1.98, 43.59], [-2.64, 4.57, 43.01], [1.76, 3.87, 42.12], [3.51, 6.29, 42.12], [-4.23, 3.56, 42.12], [-5.63, 4.57, 41.32], [-4.14, 1.98, 40.75], [1.92, 5.28, 39.95], [-4.32, 5.44, 39.95], [-5.54, 3.0, 39.95], [-2.64, 4.57, 39.05], [-5.63, 4.57, 38.34], [-1.23, 3.87, 37.44], [-3.96, 3.7, 37.44], [-2.74, 6.15, 37.44], [-4.14, 1.98, 36.64], [-2.64, 4.57, 36.07], [-1.06, 5.28, 35.27], [-2.82, 2.85, 35.27], [-4.05, 5.58, 35.27], [-5.62, 4.58, 34.41], [-4.13, 1.96, 33.63], [-4.2, 3.91, 32.82], [1.93, 3.68, 32.72], [3.21, 6.16, 32.78], [-2.66, 4.61, 31.91], [-5.55, 4.58, 31.48], [-4.07, 5.28, 30.56], [-1.36, 5.49, 30.61], [-2.6, 2.87, 30.65], [-4.13, 7.16, 29.7]], "largest_force_eV_per_A": 0.071}, "notes_on_the_results": {"warnings": ["Alone, the slab of BaAgP has states deep in its gap, as a face that isn't fully reconstructed does. Its bare levels, the dipole and the work may therefore be far from a real surface's, and so may the line-up where the crystals hardly bond.", "In r²SCAN's narrower gaps the two crystals' bands overlap, so charge that passes between them may make the offsets too small.", "The joined cell has rearranged, moving an atom of Mn in MnTiO₃ by 1.5 Å, and another search could end elsewhere."]}, "run_times": ["structure search with the learned potential PET-MAD and D3 (180 atoms): 269 s on 16 vCPUs (Intel Xeon).", "r²SCAN+rVV10 potentials and edges of a bulk crystal in our DFT code, 2 runs (6 to 10 atoms): 8 to 14 s each on 16 vCPUs (AMD EPYC).", "HSE06 band edges of a bulk crystal in our DFT code, 2 runs (6 to 10 atoms): 8 to 20 s each on 16 vCPUs (AMD EPYC).", "r²SCAN+rVV10 relaxation of a slab in our DFT code, 2 runs (120 to 180 atoms): 260 to 1,090 s each on 16 vCPUs (AMD EPYC, Intel Xeon).", "r²SCAN+rVV10 single point of a slab in our DFT code (180 atoms): 8,486 s on 60 vCPUs (Intel Xeon).", "r²SCAN+rVV10 relaxation of a slab in our DFT code (60 atoms): 287 s on 16 vCPUs (AMD EPYC).", "r²SCAN+rVV10 single point of a slab in our DFT code (60 atoms): 580 s on 16 vCPUs (Intel Xeon).", "r²SCAN+rVV10 single point of a slab in our DFT code (120 atoms): 268 s on 16 vCPUs (AMD EPYC)."]}